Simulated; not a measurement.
{"material": "Pbcn V₂C(110) on P2₁/m ZrS₃(001)", "family": "metals on semiconductors and insulators", "design": {"substrate": "ZrS3", "film": "V2C", "fit": 1}, "method": "One abrupt interface between two stoichiometric slabs in vacuum, at 0 K, with the film strained to the substrate. Indices are on the axes of each space group's standard setting. Each crystal was relaxed beforehand in r²SCAN+rVV10 in VASP. The learned potential PET-MAD ranked its faces and endings, and with D3 chose the arrangement, and but for magnetic metals and some other magnets set the film's thinning and inner displacements and each slab's far face, which DFT holds as they are. r²SCAN+rVV10 in our DFT code (PAW, 480 eV, dipole correction) relaxed up to 6 Å on each side of the interface, and the same atoms of each slab alone, for up to three pairs of endings. The values are those of the pair with the highest work of separation less the cost of its two cuts, which is the potential's less what the bare slabs gain in DFT. Band edges are those of the unstrained bulk crystals in HSE06, plus any spin–orbit shift from r²SCAN in VASP, lined up by the atoms' potentials in each slab's middle, and followed to the interface along any field there.", "check_against_measurements": {"summary": "The barriers were compared with published measurements on 249 pairs, whatever face was measured and with a pair's two barriers related by its measured gap, and were 0.45 eV off for electrons and 0.53 for holes (root mean square), with the largest misses on wide gaps. Their differences between two substrates under one metal beat predicting none, though for electrons only narrowly without the gaps of over 5 eV, but those between two metals on one substrate didn't: they were 0.44 eV off against 0.38, though 70% of those measured at 0.2 eV or more had the right sign. The works were compared with those of 62 pairs, mostly from liquid drops on ceramics or glass and then raised by 28% (the median by which the solid metals' calculated surface energies exceed their liquids' measured surface tensions), and were 0.76 J/m² too high on average, most of all on nitrides, SiC and diamond, and their differences were worse than predicting none (1.04 against 0.54 J/m²). The dipole is unchecked. Where two metals' barriers were calculated to differ by 0.65 eV or more, the measured difference was typically a third of that, so a ranking of metals is the calculation's, and may not hold in real contacts. The 25 electron barriers that were calculated at 0.6 eV or less, with 1.5 eV or more for holes, were 0.5 eV too low on average. About a fifth of the library was added after this comparison: most of its magnets, ordered alloys and semimetals, every crystal of over 24 atoms, and those with Pr, Nd or a noble gas. Eleven electron barriers with those metals, seven of them Cr's, were then 0.77 eV off, or 0.43 without Cr on BN, which was 2.2 eV too low. Three more were stopped unfinished.", "properties": {"electron barrier": {"bar": "missed, with an error in a change of substrate of 0.63 eV, against a bar of 0.40 and 1.31 for predicting no change", "least_change_taken_as_resolved": "0.65 eV"}, "hole barrier": {"bar": "missed, with an error in a change of substrate of 0.80 eV, against a bar of 0.40 and 1.71 for predicting no change", "least_change_taken_as_resolved": "0.8 eV"}}, "failed": {"a barrier's change between two metals on one substrate": "an error of 0.44 eV, against a bar of 0.40 and 0.38 for predicting no change", "work of separation": "an error in a change of 1.04 J/m², against a bar of 0.45 and 0.54 for predicting no change"}}, "known_limit": "Against measurements of liquid metals on crystals with a gap, this method's works of separation did worse than predicting no change. They are those of ideal, clean faces, and can be many times the measured ones, above all on diamond, SiC and nitrides.", "warnings": ["Nothing tests how far the two crystals would react in time, or whether this interface could be grown. Other faces, endings or oxygen contents can give very different values."], "caution": "Some of these results are doubtful; see the notes after them.", "substrate": {"formula": "ZrS3", "space_group": "P2_1/m", "lattice_lengths_A": [5.143, 3.637, 9.022], "face": "(001)", "cells_in_the_ending": 1, "outer_planes_before_relaxing": "S₂, Zr at 1.6 Å, S at 2.5 Å", "on_the_relaxed_bare_face": "each element's outermost atom lies at a depth of 0.0 Å for S and 1.6 Å for Zr", "hse06_gap_eV": 1.97, "r2scan_rvv10_gap_without_spin_orbit_coupling_eV": 1.43, "spin_orbit_coupling_included": true, "bare_ionisation_energy_eV": 6.61, "bare_electron_affinity_eV": 4.64}, "film": {"formula": "V2C", "space_group": "Pbcn", "lattice_lengths_A": [4.504, 5.737, 4.997], "face": "(110)", "cells_in_the_ending": 1, "outer_planes_before_relaxing": "V₂, V₂ at 0.9 Å, V₂C₂ at 1.7 Å, V₂C₂ at 2.7 Å", "on_the_relaxed_bare_face": "each element's outermost atom lies at a depth of 0.0 Å for V and 1.4 Å for C", "note": "The lattice lengths are the unstrained crystal's, and the bare levels the strained film's.", "bare_work_function_eV": 3.86}, "fit": "1 cell of V₂C(110) on 2 of ZrS₃(001), with [001] along [100], in 37.4 Å² and 96 atoms; the film is strained by +2.9% and −0.3% in the plane and −0.7% along its normal", "values": {"electron_barrier_eV": 0.05, "hole_barrier_eV": 1.91, "work_of_separation_J_per_m2": 4.36, "shortest_distance_across_A": 2.21, "interface_dipole_eV": -0.84}, "standard_errors": {"electron_barrier_eV": 0.2, "hole_barrier_eV": 0.2, "interface_dipole_eV": 0.2}, "definitions": {"electron_barrier_eV": "The substrate's conduction edge less the Fermi level.", "hole_barrier_eV": "The Fermi level less the substrate's valence edge.", "work_of_separation_J_per_m2": "The energy to part the interface into two relaxed slabs, with the film still strained.", "shortest_distance_across_A": "The shortest distance between an atom of the substrate and one of the film.", "interface_dipole_eV": "How far joining raises the film's levels against the substrate's, from where a common vacuum level puts them.", "standard_errors": "Rough allowances for tied endings, a field in a slab, charge in r²SCAN's bands or a semimetal's gap on the k-mesh. They aren't statistical, and leave out the method's own error."}, "search": ["the learned potential PET-MAD, with D3's dispersion, relaxed 30 placings of 3 pairs of endings, and has a work of separation of 4.78 J/m² for this one", "ZrS₃ ends, before relaxing and in one cell of its face, in S₂, Zr at 1.6 Å, S at 2.5 Å", "V₂C ends, before relaxing and in one cell of its face, in V₂, V₂ at 0.9 Å, V₂C₂ at 1.7 Å, V₂C₂ at 2.7 Å"], "other_endings": ["in the same DFT with V₂C ending in V₂, V₂C₂ at 0.9 Å, V₂C₂ at 1.8 Å, V₂ at 2.7 Å, which ranks 0.24 J/m² behind: electron barrier 0.09 eV, hole barrier 1.87 eV, dipole −1.52 eV and work of separation 3.88 J/m², with a bare work function of 3.22 eV for V₂C and V–S nearest across (its joined cell's furthest atom, of S, moved 1.76 Å; less sure, for charge in r²SCAN's own bands, a rearranged joined cell and the start of a reaction or of mixing)"], "bonding": "shortest distance across 2.21 Å (V–S, the film's atom first); contacts within 1.17 times their covalent radii and 0.7 Å of both atoms' shortest: V–S 32.1 per nm² at 2.21–2.50 Å", "structure": {"cell_A": [[0.0, 5.143, 0.0], [-7.273, 0.0, 0.0], [0.0, 0.0, 51.2]], "symbols": "S S Zr S S Zr S S S S Zr S S Zr S S S S Zr S S Zr S S S S Zr S S Zr S S S S Zr S S Zr S S S S Zr S S Zr S S V V C C C C V V V V V V V V C C C C V V V V V V V V C C C C V V V V V V V V C C C C V V V V V V", "substrate_atoms": 48, "positions_from_the_learned_potential_A": [[-2.73, 5.06, 6.55], [-2.73, 1.98, 6.56], [-0.91, 0.95, 8.13], [-0.91, 3.52, 9.04], [-2.73, 0.94, 9.99], [-2.73, 3.52, 10.9], [-0.91, 2.47, 12.46], [-0.91, 4.54, 12.48], [-2.73, 1.09, 15.5], [-2.73, 3.15, 15.52], [-0.91, 2.11, 17.08], [-0.91, 4.68, 17.98], [-2.73, 2.11, 18.95], [-2.73, 4.68, 19.85], [-0.91, 3.64, 21.41], [-0.91, 0.56, 21.43], [-2.73, 2.25, 24.45], [-2.73, 4.31, 24.47], [-0.91, 3.27, 26.03], [-0.93, 0.71, 26.94], [-2.73, 3.29, 27.91], [-2.69, 0.78, 28.84], [-0.87, 4.75, 30.23], [-6.51, 2.2, 30.97], [-6.36, 5.06, 6.55], [-6.37, 1.98, 6.56], [-4.55, 0.95, 8.13], [-4.55, 3.52, 9.04], [-6.37, 0.94, 9.99], [-6.36, 3.52, 10.9], [-4.55, 2.47, 12.46], [-4.55, 4.54, 12.48], [-6.36, 1.09, 15.5], [-6.36, 3.15, 15.52], [-4.55, 2.11, 17.08], [-4.55, 4.68, 17.98], [-6.36, 2.11, 18.95], [-6.36, 4.68, 19.85], [-4.55, 3.64, 21.41], [-4.55, 0.56, 21.43], [-6.36, 2.25, 24.45], [-6.36, 4.31, 24.47], [-4.55, 3.27, 26.03], [-4.53, 0.72, 26.97], [-6.36, 3.31, 27.91], [-6.39, 0.84, 28.73], [-4.57, 5.0, 30.29], [-2.94, 2.4, 30.94], [-6.16, 4.11, 44.53], [-2.52, 0.52, 44.53], [-0.66, 5.02, 44.65], [-4.29, 4.75, 44.65], [-1.93, 2.29, 43.89], [-5.56, 2.34, 43.89], [-3.74, 3.13, 43.73], [-0.1, 1.49, 43.73], [-1.22, 3.99, 43.03], [-4.86, 0.64, 43.03], [-6.0, 3.24, 42.06], [-2.36, 1.39, 42.06], [-3.43, 3.97, 41.26], [-7.07, 0.66, 41.25], [-5.25, 4.91, 41.22], [-1.61, 4.87, 41.21], [-6.39, 2.32, 40.32], [-2.76, 2.31, 40.32], [-0.95, 3.21, 40.29], [-4.59, 1.42, 40.29], [-5.64, 3.99, 39.46], [-2.01, 0.65, 39.46], [-3.23, 3.2, 38.57], [-6.85, 1.4, 38.58], [-0.64, 3.98, 37.75], [-4.28, 0.63, 37.75], [-2.47, 4.88, 37.7], [-6.11, 4.88, 37.69], [-3.61, 2.31, 36.83], [-7.25, 2.3, 36.83], [-5.44, 3.2, 36.8], [-1.8, 1.41, 36.8], [-2.86, 3.98, 35.96], [-6.51, 0.64, 35.96], [-0.43, 3.22, 35.08], [-4.06, 1.38, 35.09], [-5.15, 4.01, 34.23], [-1.5, 0.61, 34.21], [-6.97, 4.87, 34.16], [-3.32, 4.88, 34.17], [-0.84, 2.32, 33.39], [-4.47, 2.29, 33.43], [-2.65, 3.2, 33.26], [-6.29, 1.42, 33.25], [-0.13, 3.91, 32.41], [-3.76, 0.71, 32.42], [-4.83, 3.36, 31.81], [-1.19, 1.29, 31.74]], "relaxed_positions_A": [[-2.73, 5.06, 6.55], [-2.73, 1.98, 6.56], [-0.91, 0.95, 8.13], [-0.91, 3.52, 9.04], [-2.73, 0.94, 9.99], [-2.73, 3.52, 10.9], [-0.91, 2.47, 12.46], [-0.91, 4.54, 12.48], [-2.73, 1.09, 15.5], [-2.73, 3.15, 15.52], [-0.91, 2.11, 17.08], [-0.91, 4.68, 17.98], [-2.73, 2.11, 18.95], [-2.73, 4.68, 19.85], [-0.91, 3.64, 21.41], [-0.91, 0.56, 21.43], [-2.73, 2.25, 24.45], [-2.73, 4.31, 24.47], [-0.91, 3.27, 26.03], [-0.95, 0.71, 26.91], [-2.73, 3.3, 27.9], [-2.71, 0.79, 28.84], [-0.88, 4.72, 30.2], [-6.51, 2.14, 30.99], [-6.36, 5.06, 6.55], [-6.37, 1.98, 6.56], [-4.55, 0.95, 8.13], [-4.55, 3.52, 9.04], [-6.37, 0.94, 9.99], [-6.36, 3.52, 10.9], [-4.55, 2.47, 12.46], [-4.55, 4.54, 12.48], [-6.36, 1.09, 15.5], [-6.36, 3.15, 15.52], [-4.55, 2.11, 17.08], [-4.55, 4.68, 17.98], [-6.36, 2.11, 18.95], [-6.36, 4.68, 19.85], [-4.55, 3.64, 21.41], [-4.55, 0.56, 21.43], [-6.36, 2.25, 24.45], [-6.36, 4.31, 24.47], [-4.55, 3.27, 26.03], [-4.54, 0.73, 26.95], [-6.36, 3.32, 27.91], [-6.42, 0.83, 28.73], [-4.58, 5.01, 30.26], [-2.94, 2.42, 30.96], [-6.17, 4.1, 44.54], [-2.53, 0.51, 44.54], [-0.67, 5.01, 44.66], [-4.3, 4.74, 44.66], [-1.94, 2.28, 43.9], [-5.57, 2.33, 43.9], [-3.75, 3.12, 43.73], [-0.11, 1.48, 43.73], [-1.23, 3.97, 43.04], [-4.87, 0.63, 43.04], [-6.01, 3.23, 42.07], [-2.37, 1.37, 42.07], [-3.44, 3.96, 41.27], [-7.08, 0.65, 41.26], [-5.26, 4.89, 41.23], [-1.62, 4.86, 41.22], [-6.4, 2.31, 40.33], [-2.77, 2.3, 40.33], [-0.96, 3.2, 40.3], [-4.6, 1.41, 40.3], [-5.65, 3.98, 39.47], [-2.02, 0.64, 39.47], [-3.24, 3.19, 38.58], [-6.86, 1.39, 38.59], [-0.65, 3.97, 37.76], [-4.29, 0.62, 37.76], [-2.48, 4.87, 37.71], [-6.12, 4.87, 37.7], [-3.6, 2.3, 36.84], [-7.23, 2.29, 36.84], [-5.43, 3.19, 36.8], [-1.79, 1.4, 36.8], [-2.85, 3.97, 35.95], [-6.5, 0.62, 35.95], [-0.44, 3.21, 35.1], [-4.07, 1.37, 35.1], [-5.12, 3.98, 34.25], [-1.48, 0.6, 34.22], [-6.95, 4.85, 34.17], [-3.31, 4.88, 34.17], [-0.8, 2.31, 33.4], [-4.43, 2.28, 33.44], [-2.61, 3.19, 33.27], [-6.25, 1.41, 33.28], [-0.09, 3.9, 32.43], [-3.73, 0.69, 32.43], [-4.85, 3.34, 31.81], [-1.21, 1.26, 31.74]], "largest_force_eV_per_A": 0.053}, "notes_on_the_results": {"warnings": ["The Fermi level has reached r²SCAN's own conduction band, whose carriers hold it back, so the barriers are less sure. The edges are read just behind the relaxed atoms.", "The joined cell has rearranged, moving an atom of S in ZrS₃ by 1.8 Å, and another search could end elsewhere.", "The crystals have begun to react or mix, and the values include that. These atoms have lost at least half of their shortest bonds to their own crystal, and are bonded to the other: 4 S of ZrS₃ (from S to V)."]}, "run_times": ["structure search with the learned potential PET-MAD and D3 (96 atoms): 216 s on 16 vCPUs (AMD EPYC).", "r²SCAN+rVV10 potentials and edges of a bulk crystal in our DFT code (8 atoms): 8 s on 16 vCPUs (AMD EPYC).", "HSE06 band edges of a bulk crystal in our DFT code (8 atoms): 9 s on 16 vCPUs (AMD EPYC).", "r²SCAN+rVV10 relaxation of a slab in our DFT code, 5 runs (48 to 96 atoms): 30 to 237 s each on 16 vCPUs (AMD EPYC, Intel Xeon).", "r²SCAN+rVV10 single point of a slab in our DFT code, 5 runs (48 to 96 atoms): 27 to 352 s each on 16 vCPUs (AMD EPYC)."]}